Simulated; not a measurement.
{"formula": "Pt3Cu3In2", "space_group": "Pmmm", "property": "Bader charges", "method": {"name": "r²SCAN, with Bader's analysis of the density", "program": "our DFT code", "known_error": "In our tests on over 100 crystals, our DFT code's and VASP's mean charges of an element differed by 0.01 e in the median, and by about 0.3 e at most, in perchlorates, where our DFT code's match a calculation with all the electrons."}, "notes": ["Sites are numbered by element in the order of the structure's list, and are given only where an element's atoms differ by 0.05 e or more.", "A Bader charge is not an oxidation state: in a salt it's usually smaller, and in an alloy it also counts how the atoms share the space.", "Our own script averages the atoms' charges, and gives any maximum of the density on a bond between two like atoms of a non-metal or metalloid to those atoms.", "Electrons between the atoms, as in an electride, count as an atom's unless the density has a maximum there.", "The values leave out spin–orbit coupling."], "values": {"mean_charges_e": {"Pt": -0.74, "Cu": 0.17, "In": 0.84}, "charges_of_unlike_sites_e": {"Pt1": -0.62, "Pt2": -0.92, "Pt3": -0.67, "Cu1": 0.11, "Cu2": 0.21}, "mean_basin_volumes_Å3": {"Pt": 18.9, "Cu": 11.9, "In": 14.1}}, "structure": {"cell": {"a": 3.993, "b": 3.946, "c": 7.648}, "sites": [["Pt", "1a", 0, 0, 0], ["Pt", "1c", 0, 0, 0.5], ["Pt", "1f", 0.5, 0.5, 0], ["Cu", "1h", 0.5, 0.5, 0.5], ["Cu", "2r", 0, 0.5, 0.2518], ["In", "2s", 0.5, 0, 0.2522]], "relaxed_in": "r²SCAN", "starting_structure": "a guess, made by putting other elements into a known structure and scaling its cell"}, "ground_state": {"method": "r²SCAN", "program": "our DFT code", "energy_above_hull_meV_per_atom": 58, "magnetic_order": "none"}, "run_times": {"this_property": ["Our DFT code, r²SCAN single point with Bader charges (8 atoms, 800 k-points): 41 s on 4 vCPUs (AMD EPYC)."]}}